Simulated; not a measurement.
{"material": "Fm-3m Rh(111) on Fm-3m Li₂O(111)", "family": "metals on semiconductors and insulators", "design": {"substrate": "Li2O", "film": "Rh", "fit": 1}, "method": "One abrupt interface between two stoichiometric slabs in vacuum, at 0 K, with the film strained to the substrate. Indices are on the axes of each space group's standard setting. Each crystal was relaxed beforehand in r²SCAN+rVV10 in VASP. The learned potential PET-MAD ranked its faces and endings, and with D3 chose the arrangement, and but for magnetic metals and some other magnets set the film's thinning and inner displacements and each slab's far face, which DFT holds as they are. r²SCAN+rVV10 in our DFT code (PAW, 480 eV, dipole correction) relaxed up to 6 Å on each side of the interface, and the same atoms of each slab alone, for up to three pairs of endings. The values are those of the pair with the highest work of separation less the cost of its two cuts, which is the potential's less what the bare slabs gain in DFT. Band edges are those of the unstrained bulk crystals in HSE06, plus any spin–orbit shift from r²SCAN in VASP, lined up by the atoms' potentials in each slab's middle, and followed to the interface along any field there.", "check_against_measurements": {"summary": "The barriers were compared with published measurements on 249 pairs, whatever face was measured and with a pair's two barriers related by its measured gap, and were 0.45 eV off for electrons and 0.53 for holes (root mean square), with the largest misses on wide gaps. Their differences between two substrates under one metal beat predicting none, though for electrons only narrowly without the gaps of over 5 eV, but those between two metals on one substrate didn't: they were 0.44 eV off against 0.38, though 70% of those measured at 0.2 eV or more had the right sign. The works were compared with those of 62 pairs, mostly from liquid drops on ceramics or glass and then raised by 28% (the median by which the solid metals' calculated surface energies exceed their liquids' measured surface tensions), and were 0.76 J/m² too high on average, most of all on nitrides, SiC and diamond, and their differences were worse than predicting none (1.04 against 0.54 J/m²). The dipole is unchecked. Where two metals' barriers were calculated to differ by 0.65 eV or more, the measured difference was typically a third of that, so a ranking of metals is the calculation's, and may not hold in real contacts. The 25 electron barriers that were calculated at 0.6 eV or less, with 1.5 eV or more for holes, were 0.5 eV too low on average. About a fifth of the library was added after this comparison: most of its magnets, ordered alloys and semimetals, every crystal of over 24 atoms, and those with Pr, Nd or a noble gas. Eleven electron barriers with those metals, seven of them Cr's, were then 0.77 eV off, or 0.43 without Cr on BN, which was 2.2 eV too low. Three more were stopped unfinished.", "properties": {"electron barrier": {"bar": "missed, with an error in a change of substrate of 0.63 eV, against a bar of 0.40 and 1.31 for predicting no change", "least_change_taken_as_resolved": "0.65 eV"}, "hole barrier": {"bar": "missed, with an error in a change of substrate of 0.80 eV, against a bar of 0.40 and 1.71 for predicting no change", "least_change_taken_as_resolved": "0.8 eV"}}, "failed": {"a barrier's change between two metals on one substrate": "an error of 0.44 eV, against a bar of 0.40 and 0.38 for predicting no change", "work of separation": "an error in a change of 1.04 J/m², against a bar of 0.45 and 0.54 for predicting no change"}}, "known_limit": "Against measurements of liquid metals on crystals with a gap, this method's works of separation did worse than predicting no change. They are those of ideal, clean faces, and can be many times the measured ones, above all on diamond, SiC and nitrides. Our DFT code often warns that a k-mesh, which is shifted off Γ, lacks the crystal's symmetry. For 107 bulk crystals with that warning, the HSE06 gaps were within 0.1 eV of VASP's. Its effect on the slabs is untested.", "warnings": ["Nothing tests how far the two crystals would react in time, or whether this interface could be grown. Other faces, endings or oxygen contents can give very different values."], "substrate": {"formula": "Li2O", "space_group": "Fm-3m", "lattice_lengths_A": [4.565, 4.565, 4.565], "face": "(111)", "cells_in_the_ending": 1, "outer_planes_before_relaxing": "Li, O at 0.7 Å, Li at 1.3 Å, Li at 2.6 Å", "on_the_relaxed_bare_face": "each element's outermost atom lies at a depth of 0.0 Å for Li and 0.6 Å for O", "hse06_gap_eV": 6.67, "r2scan_rvv10_gap_without_spin_orbit_coupling_eV": 5.72, "spin_orbit_coupling_included": false, "bare_ionisation_energy_eV": 4.97, "bare_electron_affinity_eV": -1.69}, "film": {"formula": "Rh", "space_group": "Fm-3m", "lattice_lengths_A": [3.795, 3.795, 3.795], "face": "(111)", "cells_in_the_ending": 1, "outer_planes_before_relaxing": "Rh, Rh at 2.2 Å", "note": "The lattice lengths are the unstrained crystal's, and the bare levels the strained film's.", "bare_work_function_eV": 5.11}, "fit": "4 cells of Rh(111) on 3 of Li₂O(111), with [1-10] along [1-21], in 27.1 Å² and 87 atoms; the film is strained by +4.2% and +4.2% in the plane and −2.1% along its normal", "values": {"electron_barrier_eV": 4.67, "hole_barrier_eV": 1.99, "work_of_separation_J_per_m2": 0.77, "shortest_distance_across_A": 2.53, "interface_dipole_eV": 2.13}, "standard_errors": {}, "definitions": {"electron_barrier_eV": "The substrate's conduction edge less the Fermi level.", "hole_barrier_eV": "The Fermi level less the substrate's valence edge.", "work_of_separation_J_per_m2": "The energy to part the interface into two relaxed slabs, with the film still strained.", "shortest_distance_across_A": "The shortest distance between an atom of the substrate and one of the film.", "interface_dipole_eV": "How far joining raises the film's levels against the substrate's, from where a common vacuum level puts them."}, "search": ["the learned potential PET-MAD, with D3's dispersion, relaxed 32 placings, and has a work of separation of 1.20 J/m² for this one", "Li₂O ends, before relaxing and in one cell of its face, in Li, O at 0.7 Å, Li at 1.3 Å, Li at 2.6 Å"], "other_endings": [], "bonding": "shortest distance across 2.53 Å (Rh–Li, the film's atom first); contacts within 1.17 times their covalent radii and 0.7 Å of both atoms' shortest: Rh–Li 22.2 per nm² at 2.53–3.07 Å", "structure": {"cell_A": [[0.0, 5.591, 0.0], [-4.842, -2.795, 0.0], [0.0, 0.0, 43.2]], "symbols": "Li O Li Li O Li Li O Li Li O Li Li O Li Li O Li Li O Li Li O Li Li O Li Li O Li Li O Li Li O Li Li O Li Li O Li Li O Li Li O Li Li O Li Li O Li Li O Li Li O Li Li O Li Rh Rh Rh Rh Rh Rh Rh Rh Rh Rh Rh Rh Rh Rh Rh Rh Rh Rh Rh Rh Rh Rh Rh Rh", "substrate_atoms": 63, "positions_from_the_learned_potential_A": [[-3.23, 1.86, 6.69], [-4.84, 2.79, 7.31], [-1.61, 0.93, 7.97], [-4.84, 2.79, 9.28], [-1.61, 0.93, 9.94], [-3.23, 1.86, 10.59], [-1.61, 0.93, 11.89], [-3.23, 1.86, 12.55], [0.0, 5.59, 13.21], [-3.23, 1.86, 14.53], [0.0, 0.0, 15.19], [-1.61, 0.93, 15.85], [0.0, 0.0, 17.16], [-1.61, 0.93, 17.82], [-3.23, 1.86, 18.48], [-1.62, 0.93, 19.78], [-3.23, 1.87, 20.43], [-0.02, 0.01, 21.08], [-3.23, 1.86, 22.37], [-3.23, -0.0, 23.02], [-1.67, 0.97, 23.7], [-4.84, -0.93, 6.69], [-1.61, 2.79, 7.31], [-3.22, 3.73, 7.97], [-1.61, 2.79, 9.28], [-3.22, 3.73, 9.94], [-4.84, -0.93, 10.59], [-3.23, 3.73, 11.89], [-0.0, 1.86, 12.55], [-1.61, 2.8, 13.21], [-0.0, 1.86, 14.53], [-1.61, 2.8, 15.19], [-3.23, 3.73, 15.85], [-1.61, 2.8, 17.16], [-3.23, -1.86, 17.82], [-0.0, 1.86, 18.48], [-3.23, 3.72, 19.78], [-0.0, 1.86, 20.43], [-1.6, 2.8, 21.08], [-0.0, 1.87, 22.45], [-0.01, 0.01, 23.04], [-3.23, 3.65, 23.68], [-1.61, 4.66, 6.69], [-3.23, -0.0, 7.31], [-4.84, 0.93, 7.97], [-3.23, -0.0, 9.28], [-4.84, 0.93, 9.94], [-1.61, 4.66, 10.59], [-0.0, 3.73, 11.89], [-1.61, 4.66, 12.55], [-3.23, -0.0, 13.21], [-1.61, 4.66, 14.53], [-3.23, -0.0, 15.19], [-0.0, 3.73, 15.85], [-3.23, -0.0, 17.16], [-0.0, 3.73, 17.82], [-1.61, 4.66, 18.48], [-4.84, 0.93, 19.79], [-1.61, 4.66, 20.43], [-3.23, -0.02, 21.08], [-1.62, -0.93, 22.44], [-1.6, 2.8, 23.04], [-4.8, 0.98, 23.7], [-4.02, 3.08, 36.51], [-4.83, -1.11, 34.45], [-0.79, 0.29, 32.32], [-4.02, 3.08, 30.16], [-4.83, -1.11, 28.04], [-0.71, 0.24, 25.97], [-4.02, 0.28, 36.51], [-4.83, 1.68, 34.45], [-0.79, 3.08, 32.32], [-4.01, 0.28, 30.16], [-4.83, 1.63, 28.04], [-0.87, 3.02, 25.97], [-1.6, 4.48, 36.51], [-2.4, 0.28, 34.45], [-3.21, -1.11, 32.32], [-1.59, 4.48, 30.16], [-2.35, 0.32, 28.04], [-3.21, -1.02, 26.0], [-1.6, 1.68, 36.51], [-2.4, 3.08, 34.45], [-3.21, 1.69, 32.32], [-1.59, 1.69, 30.17], [-2.44, 3.11, 28.04], [-3.21, 1.69, 25.99]], "relaxed_positions_A": [[-3.23, 1.86, 6.69], [-4.84, 2.79, 7.31], [-1.61, 0.93, 7.97], [-4.84, 2.79, 9.28], [-1.61, 0.93, 9.94], [-3.23, 1.86, 10.59], [-1.61, 0.93, 11.89], [-3.23, 1.86, 12.55], [0.0, 5.59, 13.21], [-3.23, 1.86, 14.53], [0.0, 0.0, 15.19], [-1.61, 0.93, 15.85], [0.0, 0.0, 17.16], [-1.61, 0.93, 17.82], [-3.23, 1.86, 18.48], [-1.62, 0.93, 19.79], [-3.23, 1.86, 20.44], [-0.02, 0.01, 21.09], [-3.23, 1.85, 22.39], [-3.23, -0.01, 23.04], [-1.66, 0.95, 23.72], [-4.84, -0.93, 6.69], [-1.61, 2.79, 7.31], [-3.22, 3.73, 7.97], [-1.61, 2.79, 9.28], [-3.22, 3.73, 9.94], [-4.84, -0.93, 10.59], [-3.23, 3.73, 11.89], [0.0, 1.86, 12.55], [-1.61, 2.8, 13.21], [0.0, 1.86, 14.53], [-1.61, 2.8, 15.19], [-3.23, 3.73, 15.85], [-1.61, 2.8, 17.16], [-3.23, -1.86, 17.82], [0.0, 1.86, 18.48], [-3.23, 3.72, 19.79], [-0.0, 1.86, 20.44], [-1.6, 2.8, 21.09], [-0.0, 1.86, 22.45], [-0.01, -0.0, 23.07], [-3.23, 3.66, 23.71], [-1.61, 4.66, 6.69], [-3.23, -0.0, 7.31], [-4.84, 0.93, 7.97], [-3.23, -0.0, 9.28], [-4.84, 0.93, 9.94], [-1.61, 4.66, 10.59], [0.0, 3.73, 11.89], [-1.61, 4.66, 12.55], [-3.23, 0.0, 13.21], [-1.61, 4.66, 14.53], [-3.23, 0.0, 15.19], [0.0, 3.73, 15.85], [-3.23, 0.0, 17.16], [0.0, 3.73, 17.82], [-1.61, 4.66, 18.48], [-4.84, 0.93, 19.79], [-1.61, 4.66, 20.44], [-3.23, -0.02, 21.09], [-1.62, -0.93, 22.45], [-1.6, 2.79, 23.06], [-4.8, 0.96, 23.73], [-4.01, 3.1, 36.61], [-4.82, -1.1, 34.54], [-0.78, 0.31, 32.42], [-4.02, 3.09, 30.25], [-4.82, -1.09, 28.13], [-0.72, 0.26, 26.04], [-4.01, 0.3, 36.61], [-4.82, 1.7, 34.54], [-0.78, 3.1, 32.42], [-4.0, 0.29, 30.25], [-4.83, 1.66, 28.14], [-0.86, 3.03, 26.04], [-1.59, 4.49, 36.61], [-2.4, 0.3, 34.54], [-3.2, -1.09, 32.42], [-1.59, 4.49, 30.25], [-2.35, 0.32, 28.14], [-3.21, -1.03, 26.07], [-1.59, 1.7, 36.61], [-2.4, 3.1, 34.54], [-3.2, 1.7, 32.42], [-1.59, 1.71, 30.25], [-2.43, 3.12, 28.14], [-3.21, 1.69, 26.07]], "largest_force_eV_per_A": 0.024}, "run_times": ["structure search with the learned potential PET-MAD and D3 (87 atoms): 125 s on 16 vCPUs (AMD EPYC).", "r²SCAN+rVV10 potentials and edges of a bulk crystal in our DFT code (3 atoms): 4 s on 16 vCPUs (AMD EPYC).", "HSE06 band edges of a bulk crystal in our DFT code (3 atoms): 4 s on 16 vCPUs (AMD EPYC).", "r²SCAN+rVV10 relaxation of a slab in our DFT code, 3 runs (24 to 87 atoms): 29 to 164 s each on 16 vCPUs (AMD EPYC, Intel Xeon).", "r²SCAN+rVV10 single point of a slab in our DFT code, 3 runs (24 to 87 atoms): 49 to 166 s each on 16 vCPUs (Intel Xeon)."]}